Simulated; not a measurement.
{"fragment": "SiH3SiHSiH3", "formula": "Si3H7", "covered_by": "O*, about 17 a nm²", "face": "Mo₃Si(110)", "about": "Part of a network of reactions for the thermal atomic layer deposition of Mo3Si on itself. The slab was cut from the crystal at rev-vdW-DF2's lattice (a = 4.891 Å), and is 6.7 Å thick, with its lowest 44% of atoms held and Si outermost. In rev-vdW-DF2 it had the lowest surface energy of 15 endings of 5 low-index faces that aren't polar, each in its smallest cell, at chemical potentials midway between those of the film's equilibria with its two neighbouring solids. In rev-vdW-DF2's tests of this slab with Cl, CO and an adatom, a finer k-mesh than the energies' moved an energy of adsorption by up to 0.008 eV (0.5%), a wider cell (where the site was the same) by 0.005 eV (0.3%), and more held layers by 0.05 eV (3.1%), where the percentages are of those energies' mean size.", "method": "Plane-wave PAW DFT. rev-vdW-DF2 made the structures and vibrations, from starts that learned potentials proposed, and r²SCAN+rVV10, optB88-vdW and RPBE are single points on those structures. optB88-vdW is close kin to rev-vdW-DF2, so their agreement shows little. RPBE has no dispersion, so it binds large fragments too weakly, to the slab and to each other. A star marks what is adsorbed. Energies are electronic, with no zero-point energy unless they say so. PET-MAD ran with D3 dispersion.", "no_result": "In DFT no start left it on the surface with the layer and the slab whole, and with no bond to a spectator that would count here as another species. That doesn't show that it can't bind.", "run_times": ["a search for a fragment's layers with the learned potential PET-MAD (104 atoms): 3,660 s on 16 vCPUs (AMD EPYC).", "anneals by molecular dynamics, and relaxations with a learned potential, and not DFT (95 atoms): 125 s on one shared H100.", "relaxations with a learned potential, and not DFT, 2 runs (95 to 105 atoms): 1 to 3 s each on one shared H100.", "rev-vdW-DF2 relaxation of a slab, 5 runs (95 to 105 atoms): 105 to 274 s each on 16 vCPUs (AMD EPYC, Intel Xeon).", "rev-vdW-DF2 single point on a slab, with a search for lower electronic states, 3 runs (95 atoms): 63 to 1,166 s each on 16 vCPUs (AMD EPYC, Intel Xeon).", "a search for a fragment's poses with the learned potential PET-MAD (82 atoms): 617 s on 16 vCPUs (AMD EPYC).", "a search for a fragment's poses among spectators with the learned potential PET-MAD (105 atoms): 2,314 s on 16 vCPUs (Intel Xeon).", "r²SCAN+rVV10 single point on a slab, with a search for lower electronic states (95 atoms): 768 s on 16 vCPUs (Intel Xeon).", "optB88-vdW single point on a slab, with a search for lower electronic states (95 atoms): 69 s on 16 vCPUs (AMD EPYC).", "RPBE single point on a slab, with a search for lower electronic states (95 atoms): 66 s on 16 vCPUs (Intel Xeon)."]}